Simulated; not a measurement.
{"formula": "Ba2ThPoO6", "space_group": "R-3", "property": "band gap", "method": {"name": "HSE06, without phonons or spin–orbit coupling, but for the values that name the coupling", "program": "dft", "known_error": "We have no test against measurement on compounds of Po or At, and in our tests on 56 of Tl, Pb or Bi, HSE06 without spin–orbit coupling missed the measured gap by 0.5 eV on average, and was usually too wide."}, "notes": ["The change that spin–orbit coupling makes to the gap is from HSE06 made self-consistent with it.", "In our tests on 16 gaps under 4 eV, HSE06 with the coupling was 0.2 eV narrower than measured on average, and it can be 1 eV narrower in an ionic crystal.", "Coordinates of k are in the reciprocal axes of the conventional cell.", "The remaining notes are on the crystal's structure and ground state.", "Rough estimates, from structures that learned potentials relaxed, put some other structures of this formula higher, and DFT didn't calculate them.", "Nearly all the compounds of Po from which the hull is built are copies of like elements' compounds, so a missing competing phase is likelier than usual."], "values": {"band_gap_eV": 4.03, "gap_type": "direct", "valence_top_at": "zone-boundary point k = (0.5, 0, 0.5)", "conduction_bottom_at": "zone-boundary point k = (0.5, 0, 0.5)", "least_direct_gap_eV": 4.03, "band_gap_with_spin_orbit_eV": 2.94, "least_direct_gap_with_spin_orbit_eV": 2.94}, "structure": {"cell": {"a": 6.332, "c": 15.267}, "sites": [["Ba", "6c", 0, 0, 0.2522], ["Th", "3a", 0, 0, 0], ["Po", "3b", 0, 0, 0.5], ["O", "18f", 0.0055, 0.4267, 0.2501]], "relaxed_in": "r²SCAN", "starting_structure": "a guess, made by putting other elements into another crystal's structure, with its cell estimated from like compounds, by learned potentials and a fit to DFT's volumes"}, "ground_state": {"method": "r²SCAN", "program": "dft", "energy_above_hull_meV_per_atom": 14, "band_gap_eV": 3.4, "band_gap_with_spin_orbit_eV": 2.36, "magnetic_order": "none"}, "run_times": {"this_property": ["HSE06 single point with band energies, 2 runs (10 atoms, 3×3×3 k-mesh): 20 s (bands at 4 k-points) and 47 s (bands at 1 k-point) on 16 vCPUs (Intel Xeon).", "HSE06+SOC single point with band energies (10 atoms, 3×3×3 k-mesh, bands at 1 k-point): 93 s on 16 vCPUs (Intel Xeon).", "Together these used 43 vCPU-minutes."]}}